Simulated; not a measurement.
{"property": "segregation of a dopant, solute or vacancy to a planar fault", "host": "Mo", "host_structure": "bcc", "fault": "coherent twin boundary on (1 1 2)", "guest": "Ta on a site of Mo", "series": ["Guests on sites of Mo at the coherent twin boundary on (1 1 2) in bcc Mo"], "definition": "A segregation energy is that of the cell with the guest at a site, less that with it at the reference, 9.0 Å from the fault's middle. A negative one means that the fault binds the guest. The crystal is mirrored across the boundary.", "method": "r²SCAN, with plane waves and PAW, in a fixed periodic cell of 168 sites, in which the faults lie 18 Å apart and the guest 8.9 Å from its images. The learned potential PET-MAD, which knows no charge, relaxed 15 starts, with the guest or its neighbours pushed off each site. r²SCAN relaxed every atom, from each ideal site, keeping each start's symmetry, with each grain's centre held sideways, and also the joint centre of the two twin planes. The plane waves faded out smoothly about a cutoff of 450 eV, with Gaussian smearing of 0.2 eV, and energies are taken to zero width. It was relaxed on 4×4×1 k-points, and its energy is on 7×7×2. The DFT code's search for lower electronic states ran on each final structure, on the coarser mesh, and included magnetic ones. PBEsol and RPBE repeated the main sites as single points on r²SCAN's structures, at 300 and 300 eV. The structures were scaled by 0.993 for PBEsol and 1.008 for RPBE, which brings the pure host to that functional's own volume. There is no spin–orbit coupling, and no vibration or temperature. Neighbours are listed out to 3.33 Å, or to 1.22 times the nearest one's distance if that is more.", "known_errors": "These segregation energies haven't been checked against measurements. Wider or longer cells, or denser k-meshes, moved the energies of ten substitutional solutes in nonmagnetic elemental metals by 0.005 eV (5%) on average, and at most by 0.02. Larger cells weren't tried in compounds. A search with three times the starts and no symmetry changed one of 13 cases drawn at random, none of them an interstitial, by over 0.01 eV. That was Ni in TiN, by 0.06, which can leave its site in several directions. A metal's expansion is an estimate, corrected by the finer mesh's stress and a guessed stiffness, and can differ by 0.05 Å from its relaxed structure's.", "segregation_energy_on_the_site_nearest_the_fault's_middle_eV": {"r2SCAN": 0.018, "PBEsol": 0.035, "RPBE": 0.022}, "agreement": "The methods agree on the sign. They span 0.017, or 68% of their mean size.", "sites": [{"height_ang": 0.0, "segregation_energy_eV": {"r2SCAN": 0.018, "PBEsol": 0.035, "RPBE": 0.022}, "r2SCAN": {"without_the_guest": {"neighbours_ang": "2 Mo at 2.729, 2 Mo at 2.762, 4 Mo at 2.767, 4 Mo at 3.171, 2 Mo at 3.186", "bader_charge_e": 0.0}, "neighbours_ang": "1 Mo at 2.757, 1 Mo at 2.767, 2 Mo at 2.784, 4 Mo at 2.794, 4 Mo at 3.169, 2 Mo at 3.193", "move_off_the_site_ang": 0.01, "bader_charge_e": 0.61, "segregation_on_the_coarser_mesh_eV": 0.025}}, {"height_ang": -1.36, "segregation_energy_eV": {"r2SCAN": 0.144, "PBEsol": 0.145, "RPBE": 0.137}, "r2SCAN": {"without_the_guest": {"neighbours_ang": "1 Mo at 2.698, 3 Mo at 2.711, 2 Mo at 2.729, 2 Mo at 2.767, 1 Mo at 3.130, 2 Mo at 3.143, 2 Mo at 3.171", "bader_charge_e": -0.02}, "neighbours_ang": "2 Mo at 2.737, 1 Mo at 2.744, 2 Mo at 2.752, 1 Mo at 2.769, 2 Mo at 2.795, 1 Mo at 3.137, 2 Mo at 3.155, 2 Mo at 3.165", "move_off_the_site_ang": 0.03, "bader_charge_e": 0.58, "segregation_on_the_coarser_mesh_eV": 0.155}}, {"height_ang": -2.61, "segregation_energy_eV": {"r2SCAN": 0.074}, "r2SCAN": {"without_the_guest": {"neighbours_ang": "2 Mo at 2.711, 1 Mo at 2.719, 2 Mo at 2.729, 2 Mo at 2.734, 1 Mo at 2.762, 4 Mo at 3.143, 1 Mo at 3.150, 1 Mo at 3.186", "bader_charge_e": 0.01}, "neighbours_ang": "2 Mo at 2.737, 2 Mo at 2.745, 1 Mo at 2.750, 2 Mo at 2.761, 1 Mo at 2.787, 4 Mo at 3.147, 1 Mo at 3.163, 1 Mo at 3.180", "move_off_the_site_ang": 0.01, "bader_charge_e": 0.61, "segregation_on_the_coarser_mesh_eV": 0.082}}, {"height_ang": -7.75, "segregation_energy_eV": {"r2SCAN": -0.001}, "r2SCAN": {"without_the_guest": {"neighbours_ang": "7 Mo at 2.728, 1 Mo at 2.735, 6 Mo at 3.150", "bader_charge_e": 0.0}, "neighbours_ang": "7 Mo at 2.751, 1 Mo at 2.757, 6 Mo at 3.155", "move_off_the_site_ang": 0.0, "bader_charge_e": 0.61, "segregation_on_the_coarser_mesh_eV": -0.001}}, {"height_ang": -9.04, "role": "the reference", "stands_at_eV": 0.0, "r2SCAN": {"without_the_guest": {"neighbours_ang": "8 Mo at 2.728, 6 Mo at 3.150", "bader_charge_e": 0.0}, "neighbours_ang": "8 Mo at 2.751, 6 Mo at 3.155", "move_off_the_site_ang": 0.0, "bader_charge_e": 0.61}}], "relaxation_volume_at_the_reference_from_the_cell's_pressure_r2SCAN_ang3": 2.0, "clean_fault_r2SCAN": {"energy_mJ_per_m2": 637, "expansion_along_the_normal_ang": 0.07, "volume_for_each_site_ang3": 15.7}, "perfect_crystal_r2SCAN": {"space_group": "Im-3m (229)", "unstrained_cell_to_which_the_indices_refer": {"a_ang": 3.151, "b_ang": 3.151, "c_ang": 3.151, "alpha": 90.0, "beta": 90.0, "gamma": 90.0}, "bulk_modulus_at_fixed_shape_and_sites_GPa": 272}, "structures_r2SCAN": {"about": "The atoms are those nearest the guest, in Å from it, with z along the fault's normal.", "cell_ang": [[0.0, -8.912, 0.0], [8.186, 4.456, 0.0], [0.0, 0.0, 36.151]], "at_a_height_of_0.0_ang": ["Ta 0.000 0.000 0.000", "Mo -2.757 0.000 0.000", "Mo 2.767 0.000 0.000", "Mo -0.903 0.000 -2.633", "Mo -0.903 0.000 2.633", "Mo 0.942 -2.245 -1.372", "Mo 0.942 -2.245 1.372", "Mo 0.942 2.245 -1.372", "Mo 0.942 2.245 1.372", "Mo -1.798 2.227 -1.361", "Mo -1.798 2.227 1.361", "Mo -1.798 -2.227 -1.361", "Mo -1.798 -2.227 1.361", "Mo 1.829 0.000 -2.617", "Mo 1.829 0.000 2.617", "Mo 0.007 4.456 0.000", "Mo -3.632 0.000 -2.619", "Mo -3.632 0.000 2.619", "Mo 3.663 -2.226 -1.361", "Mo 3.663 -2.226 1.361", "Mo 3.663 2.226 -1.361", "Mo 3.663 2.226 1.361", "Mo 0.029 -2.232 -3.907", "Mo 0.029 -2.232 3.907", "Mo 0.029 2.232 -3.907", "Mo 0.029 2.232 3.907"], "at_the_reference": ["Ta 0.000 0.000 0.000", "Mo 2.750 0.000 -0.002", "Mo -2.750 0.000 0.002", "Mo -0.917 2.246 1.297", "Mo -0.917 0.000 -2.594", "Mo 0.917 0.000 2.594", "Mo 0.917 2.246 -1.297", "Mo -0.917 -2.246 1.297", "Mo 0.917 -2.246 -1.297", "Mo -1.820 0.000 2.578", "Mo -1.822 2.230 -1.288", "Mo 1.822 2.230 1.288", "Mo 1.820 0.000 -2.578", "Mo -1.822 -2.230 -1.288", "Mo 1.822 -2.230 1.288", "Mo 0.000 -4.456 0.000", "Mo -3.640 -2.229 1.289", "Mo 3.640 2.229 -1.289", "Mo -3.640 2.229 1.289", "Mo 3.640 -2.229 -1.289", "Mo 3.643 0.000 2.577", "Mo -3.643 0.000 -2.577", "Mo 0.006 2.231 3.869", "Mo -0.006 2.231 -3.869", "Mo 0.006 -2.231 3.869", "Mo -0.006 -2.231 -3.869"]}, "run_times": ["r²SCAN relaxation of the perfect crystal, in the DFT code (1 atoms): 13 s on 8 vCPUs (AMD EPYC).", "a search of a boundary's structures on the learned potential PET-MAD (28 atoms): 36 s on 16 vCPUs (Intel Xeon).", "r²SCAN relaxation of a fault, with single points of it and of the perfect crystal, in the DFT code, in which at least one calculation stopped for want of memory (28 atoms): 1,728 s on 16 vCPUs (AMD EPYC).", "a search of a guest's sites and forms on the learned potential PET-MAD (168 atoms): 59 s on 16 vCPUs (AMD EPYC).", "r²SCAN runs of the wide cell without a guest, in the DFT code, 2 runs (168 atoms): 218 to 1,948 s each on 16 vCPUs (AMD EPYC).", "r²SCAN relaxation and single point of a guest at one site, in the DFT code, 5 runs (168 atoms): 1,688 to 2,409 s each on 32 vCPUs (AMD EPYC).", "PBEsol search for the perfect crystal's volume, in the DFT code (1 atoms): 5 s on 8 vCPUs (AMD EPYC).", "PBEsol single points on r²SCAN's structures, in the DFT code, 3 runs (168 atoms): 1,277 to 1,511 s each on 16 vCPUs (AMD EPYC).", "RPBE search for the perfect crystal's volume, in the DFT code (1 atoms): 6 s on 8 vCPUs (AMD EPYC).", "RPBE single points on r²SCAN's structures, in the DFT code, 3 runs (168 atoms): 1,074 to 1,628 s each on 16 vCPUs (AMD EPYC)."]}